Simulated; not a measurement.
{"series": "Vacancies, alone or with a guest, diffusing along the Σ9 (221)[1-10] symmetric tilt boundary of CoSi2 (fluorite)", "what_changes": "the moving element", "about": "These values are gathered from the members' own records, and the series may have further members that aren't given here. A pair of members is compared in the methods that have both. The methods disagree on it if two put it in opposite orders, each by more than any stated margin, and it's otherwise too close to tell if one is within that margin. Signs are counted likewise. A percentage is null where the mean size is within the margin. Agreement between methods doesn't show that they're right.", "quantities": [{"quantity": "migration barrier in the easiest direction, in eV"}, {"quantity": "segregation energy of the lowest state, in eV (negative where it's bound)", "methods_and_checks": [{"for": ["the Si vacancy", "S in place of Co, with one Co vacancy"], "about": "r²SCAN forms and saddles in the DFT code, from a learned potential's search, with the other methods as single points on those structures, scaled to their own lattices. They're at 0 K, with one defect in a small periodic cell. Each migration barrier counts from the lowest state in its own cell, so a boundary that binds the mover can have a higher one than the crystal and still carry more. A migration barrier leaves out the cost of forming the defect. Antisites weren't sought beside a guest, while one of the host's own defects stands for any small group that was found with that atom less or more. Too few measurements could be compared to pass or fail our migration barriers in conducting compounds. The mean error of r²SCAN was 1.56 eV for 3 loosely measured activation energies of guests in films of TiN (205% of their size, with all of ours too high). Such measurements disagree widely, and a film may have open gaps between its grains. The perfect crystal's energy, from which a segregation energy counts, is corrected to a cell of 324 sites, by r²SCAN's change there, in every method. "}, {"for": ["S in place of Si, with one Si vacancy", "the Co vacancy"], "about": "r²SCAN forms and saddles in the DFT code, from a learned potential's search, with the other methods as single points on those structures, scaled to their own lattices. They're at 0 K, with one defect in a small periodic cell. Each migration barrier counts from the lowest state in its own cell, so a boundary that binds the mover can have a higher one than the crystal and still carry more. A migration barrier leaves out the cost of forming the defect. Antisites weren't sought beside a guest, while one of the host's own defects stands for any small group that was found with that atom less or more. Too few measurements could be compared to pass or fail our migration barriers in conducting compounds. The mean error of r²SCAN was 1.56 eV for 3 loosely measured activation energies of guests in films of TiN (205% of their size, with all of ours too high). Such measurements disagree widely, and a film may have open gaps between its grains. "}], "members": [{"member": "the Si vacancy", "r²SCAN": -1.37, "PBEsol": -1.46, "RPBE": -1.23}, {"member": "S in place of Co, with one Co vacancy", "note": "At the boundary its lowest form is S on Si and an empty site of Si, which in r²SCAN is 1.32 eV under the lowest listed one with no antisite. For S in place of Co, with one Co vacancy, at the boundary: its lowest form has an atom on another element's site, and might come apart. Such forms weren't sought systematically, so other cells may have one that was missed. In r²SCAN, at the relaxations' settings, it lies 0.22 eV under the lowest relaxed form with none, from which its barriers would be that much lower. For S in place of Co, with one Co vacancy, at the boundary: its route along [1-10] passes a form with an atom on another element's site, and such routes weren't sought systematically. For S in place of Co, with one Co vacancy, in the perfect crystal: its route in any direction passes a form with an atom on another element's site, and such routes weren't sought systematically.", "r²SCAN": -1.63, "PBEsol": -1.59, "RPBE": -1.45}, {"member": "S in place of Si, with one Si vacancy", "r²SCAN": -1.76, "PBEsol": -1.81, "RPBE": -1.62}, {"member": "the Co vacancy", "r²SCAN": -0.75, "PBEsol": -0.8, "RPBE": -0.76}], "agreement": {"margin": 0.05, "all methods": {"on_each_member's_sign": {"agree": 4, "disagree": 0}, "on_each_pair's_order": {"agree": 6, "disagree": 0}}, "PBEsol against r²SCAN": {"on_each_member's_sign": {"agree": 4, "disagree": 0}, "on_each_pair's_order": {"agree": 6, "disagree": 0}, "mean_difference": -0.0375, "mean_absolute_difference_as_percent_of_the_mean_size": 4.2, "mean_absolute_difference_in_changes_between_members_as_percent_of_their_mean_size": 11.9}, "RPBE against r²SCAN": {"on_each_member's_sign": {"agree": 4, "disagree": 0}, "on_each_pair's_order": {"agree": 6, "disagree": 0}, "mean_difference": 0.112, "mean_absolute_difference_as_percent_of_the_mean_size": 8.5, "mean_absolute_difference_in_changes_between_members_as_percent_of_their_mean_size": 17.3}}}, {"quantity": "migration barrier in the easiest direction less the perfect crystal's, in eV"}, {"quantity": "activation energy of that mover's dilute flux in the easiest direction less the perfect crystal's, in eV (with the segregation energy counted)", "methods_and_checks": [{"for": ["the Si vacancy", "S in place of Co, with one Co vacancy"], "about": "r²SCAN forms and saddles in the DFT code, from a learned potential's search, with the other methods as single points on those structures, scaled to their own lattices. They're at 0 K, with one defect in a small periodic cell. Each migration barrier counts from the lowest state in its own cell, so a boundary that binds the mover can have a higher one than the crystal and still carry more. A migration barrier leaves out the cost of forming the defect. Antisites weren't sought beside a guest, while one of the host's own defects stands for any small group that was found with that atom less or more. Too few measurements could be compared to pass or fail our migration barriers in conducting compounds. The mean error of r²SCAN was 1.56 eV for 3 loosely measured activation energies of guests in films of TiN (205% of their size, with all of ours too high). Such measurements disagree widely, and a film may have open gaps between its grains. The perfect crystal's energy, from which a segregation energy counts, is corrected to a cell of 324 sites, by r²SCAN's change there, in every method. "}, {"for": ["S in place of Si, with one Si vacancy", "the Co vacancy"], "about": "r²SCAN forms and saddles in the DFT code, from a learned potential's search, with the other methods as single points on those structures, scaled to their own lattices. They're at 0 K, with one defect in a small periodic cell. Each migration barrier counts from the lowest state in its own cell, so a boundary that binds the mover can have a higher one than the crystal and still carry more. A migration barrier leaves out the cost of forming the defect. Antisites weren't sought beside a guest, while one of the host's own defects stands for any small group that was found with that atom less or more. Too few measurements could be compared to pass or fail our migration barriers in conducting compounds. The mean error of r²SCAN was 1.56 eV for 3 loosely measured activation energies of guests in films of TiN (205% of their size, with all of ours too high). Such measurements disagree widely, and a film may have open gaps between its grains. "}], "members": [{"member": "the Si vacancy", "r²SCAN": -1.68, "PBEsol": -1.65, "RPBE": -1.43}, {"member": "S in place of Co, with one Co vacancy", "note": "At the boundary its lowest form is S on Si and an empty site of Si, which in r²SCAN is 1.32 eV under the lowest listed one with no antisite. For S in place of Co, with one Co vacancy, at the boundary: its lowest form has an atom on another element's site, and might come apart. Such forms weren't sought systematically, so other cells may have one that was missed. In r²SCAN, at the relaxations' settings, it lies 0.22 eV under the lowest relaxed form with none, from which its barriers would be that much lower. For S in place of Co, with one Co vacancy, at the boundary: its route along [1-10] passes a form with an atom on another element's site, and such routes weren't sought systematically. For S in place of Co, with one Co vacancy, in the perfect crystal: its route in any direction passes a form with an atom on another element's site, and such routes weren't sought systematically.", "r²SCAN": -2.28, "PBEsol": -2.28, "RPBE": -2.12}, {"member": "S in place of Si, with one Si vacancy", "r²SCAN": -1.68, "PBEsol": -1.66, "RPBE": -1.47}, {"member": "the Co vacancy", "r²SCAN": -2.26, "PBEsol": -2.45, "RPBE": -2.12}], "agreement": {"margin": 0.05, "all methods": {"on_each_member's_sign": {"agree": 4, "disagree": 0}, "on_each_pair's_order": {"agree": 4, "disagree": 0, "too_close_to_tell": 2}}, "PBEsol against r²SCAN": {"on_each_member's_sign": {"agree": 4, "disagree": 0}, "on_each_pair's_order": {"agree": 4, "disagree": 0, "too_close_to_tell": 2}, "mean_difference": -0.035, "mean_absolute_difference_as_percent_of_the_mean_size": 3.0, "mean_absolute_difference_in_changes_between_members_as_percent_of_their_mean_size": 28.6}, "RPBE against r²SCAN": {"on_each_member's_sign": {"agree": 4, "disagree": 0}, "on_each_pair's_order": {"agree": 4, "disagree": 0, "too_close_to_tell": 2}, "mean_difference": 0.19, "mean_absolute_difference_as_percent_of_the_mean_size": 9.6, "mean_absolute_difference_in_changes_between_members_as_percent_of_their_mean_size": 16.0}}}]}